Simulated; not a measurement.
{"formula": "NaGdSiS4", "space_group": "P2_1", "property": "orbital make-up of the electronic states", "method": {"name": "r²SCAN, with Löwdin's projections of the states", "program": "our DFT code", "known_error": "In our tests on 61 crystals, our DFT code and VASP agreed within 0.05 eV on a centre and 1 point on a share nine times in ten, but another choice of orbitals often changes a share by 10 to 60% of itself, and typically moves a centre by 0.1 eV, or by 0.3 for an early metal's d and 0.7 for a metal's p."}, "notes": ["Our DFT code projects the states on free atoms' orbitals, made orthogonal by Löwdin's method, and our own script averages over energy, so counts and shares are approximate.", "A shell's centre is the mean energy of the middle 80% of its filled states, over all its element's atoms, and its marks are the means around their 10% and 90% points. Its count includes its share of the bonds, so a formally empty shell has one too.", "r²SCAN puts Gd's filled 4f states about 3 eV too high, and its empty ones too low.", "Energies are from the valence-band top, and states are counted down to −12 eV, or −17 for Gd 5d, Si 3p and S 3p. A shell may have gaps between its marks, so its centre is a mean and needn't be a level. Weight in a distant band can pull a mark far out, and the centre too.", "The shares of the highest filled and the lowest empty state are means over any states that are degenerate with them. Those within 0.3 eV can differ, since a flatter band nearby can outweigh that state.", "The rest of the states lies in shells that aren't named, such as most elements' outer s, or in no orbital, as between the atoms. Most metals' empty p shells aren't projected on, so their neighbours' counts and shares take in part of that weight.", "The d shell of Gd is wide enough to take in part of the neighbours' states, so its weight in the filled states can be too high.", "These states are calculated without spin–orbit coupling, which would split Gd 4f.", "The remaining notes are on the crystal's structure and ground state.", "The gap in r²SCAN is typically 20 to 30% too narrow, by our tests.", "r²SCAN can choose the wrong magnetic order, or give one to a crystal that really has none."], "caution": "The crystal's structure or ground state is in some doubt; see the notes after the results.", "structure": {"cell": {"a": 6.42, "b": 6.627, "c": 7.852, "beta": 106.25}, "sites": [["Na", "2a", 0.2367, 0, 0.4377], ["Gd", "2a", 0.2749, 0.9751, 0.9471], ["Si", "2a", 0.2687, 0.4387, 0.1898], ["S", "2a", 0.0654, 0.4221, 0.3561], ["S", "2a", 0.0841, 0.3888, 0.9223], ["S", "2a", 0.4641, 0.7038, 0.2258], ["S", "2a", 0.4888, 0.7102, 0.7556]], "relaxed_in": "r²SCAN", "starting_structure": "a guess, made by putting other elements into another crystal's structure, and relaxing or resizing it with learned potentials"}, "values": {"filled_shells": {"Gd 5d": {"electrons_per_atom": 1.7, "centre_eV": null, "lower_mark_eV": null, "upper_mark_eV": -0.7}, "Gd 4f": {"electrons_per_atom": 7.1, "centre_eV": -4.17, "lower_mark_eV": -4.2, "upper_mark_eV": -4.0}, "Si 3p": {"electrons_per_atom": 2.2, "centre_eV": null, "lower_mark_eV": null, "upper_mark_eV": -2.8}, "S 3p": {"electrons_per_atom": 4.7, "centre_eV": -1.86, "lower_mark_eV": -4.4, "upper_mark_eV": -0.4}}, "shares_within_0.3_eV_of_the_valence_band_top_percent": {"S 3p": 94, "Gd 5d": 2, "Gd 4f": 1, "the rest": 2}, "shares_within_0.3_eV_of_the_conduction_band_bottom_percent": {"Gd 4f": 96, "Gd 5d": 2, "S 3p": 1, "the rest": 2}, "shares_of_the_highest_filled_state_percent": {"S 3p": 96, "Gd 4f": 1, "Gd 5d": 1, "the rest": 1}, "shares_of_the_lowest_empty_state_percent": {"Gd 4f": 90, "Gd 5d": 6, "S 3p": 1, "Si 3p": 1, "the rest": 2}}, "ground_state": {"method": "r²SCAN", "program": "our DFT code", "energy_above_hull_meV_per_atom": 0, "magnetic_order": "antiferromagnetic", "kind_of_order_is_decided_in_this_method": false}, "notes_on_the_results": {"notes": ["Part of Gd 5d lies far down, among the s bands, which pull its lower mark down to −11.9 eV, and can pull its centre too, which comes out at −3.22 eV, so neither is given as a value.", "Part of Si 3p lies far down, among the s bands, which pull its lower mark down to −12.0 eV, and can pull its centre too, which comes out at −6.51 eV, so neither is given as a value.", "The remaining notes are on the crystal's structure and ground state.", "The magnetic order is undecided, since the lowest states are too close to rank with confidence.", "The gap depends on the order: in r²SCAN and on the same k-points, another state, with a net moment of 7.0 μB per formula unit, has a gap that is 0.06 eV narrower."]}, "run_times": {"this_property": ["Our DFT code, r²SCAN single point with density of states (14 atoms, 4×4×4 k-mesh, 648-point k-mesh for the density of states, spin-polarised): 5.6 min on 16 vCPUs (Intel Xeon)."]}}